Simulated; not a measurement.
{"formula": "Ba4LuPt3O12", "space_group": "C2/m", "property": "Bader charges", "method": {"name": "r²SCAN, with Bader's analysis of the density", "program": "our DFT code", "known_error": "In our tests on over 100 crystals, our DFT code's and VASP's mean charges of an element differed by 0.01 e in the median, and by about 0.3 e at most, in perchlorates, where our DFT code's match a calculation with all the electrons."}, "notes": ["Sites are numbered by element in the order of the structure's list, and are given only where an element's atoms differ by 0.05 e or more.", "A Bader charge is not an oxidation state: in a salt it's usually smaller, and in an alloy it also counts how the atoms share the space.", "Our own script averages the atoms' charges, and gives any maximum of the density on a bond between two like atoms of a non-metal or metalloid to those atoms.", "Electrons between the atoms, as in an electride, count as an atom's unless the density has a maximum there.", "The values leave out spin–orbit coupling.", "The remaining notes are on the crystal's structure and ground state.", "Without a U, r²SCAN can turn an insulating oxide or halide with moments into a metal.", "r²SCAN can give a metal moments that are too large, or that the real one lacks, and can choose the wrong order."], "caution": "The crystal's structure or ground state is in some doubt; see the notes after the results.", "values": {"mean_charges_e": {"Ba": 1.62, "Lu": 2.18, "Pt": 1.58, "O": -1.12}, "charges_of_unlike_sites_e": {"Pt1": 1.48, "Pt2": 1.62, "O1": -1.19, "O2": -1.04, "O3": -1.21, "O4": -1.03}, "mean_basin_volumes_Å3": {"Ba": 23.2, "Lu": 11.2, "Pt": 12.2, "O": 13.1}}, "structure": {"cell": {"a": 10.12, "b": 5.826, "c": 10.973, "beta": 112.96}, "sites": [["Ba", "4i", 0.1303, 0, 0.3709], ["Ba", "4i", 0.2781, 0, 0.8667], ["Lu", "2a", 0, 0, 0], ["Pt", "2d", 0, 0.5, 0.5], ["Pt", "4i", 0.4289, 0, 0.2317], ["O", "4i", 0.2317, 0, 0.0957], ["O", "4i", 0.378, 0, 0.6091], ["O", "8j", 0.0132, 0.2558, 0.863], ["O", "8j", 0.1138, 0.2768, 0.6454]], "relaxed_in": "r²SCAN", "starting_structure": "a guess, made by putting other elements into another crystal's structure, and relaxing or resizing it with learned potentials"}, "ground_state": {"method": "r²SCAN", "program": "our DFT code", "energy_above_hull_meV_per_atom": 5, "magnetic_order": "ferromagnetic", "kind_of_order_is_decided_in_this_method": false}, "notes_on_the_results": {"notes": ["The remaining notes are on the crystal's structure and ground state.", "The magnetic order is undecided, since a rougher run with opposed spins, which are slight within the atomic spheres, ended near or below parallel spins and wasn't followed up.", "The ground state's Fermi level lies about 0.2 eV below a gap of about 2.3 eV, with 1 hole between them for every 20 atoms. A functional without exact exchange, or a high symmetry, can spread out a carrier that the real crystal traps."]}, "run_times": {"this_property": ["Our DFT code, r²SCAN single point with Bader charges (20 atoms, 324 k-points, spin-polarised): 3.2 min on 16 vCPUs (Intel Xeon)."]}}